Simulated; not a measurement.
{"formula": "K3AgPb2O6", "space_group": "C2/m", "property": "effective masses", "method": {"name": "r²SCAN without spin–orbit coupling or phonons, as the bare bands' conductivity masses, averaged over each edge's carriers at 300 K", "program": "The DFT code and BoltzTraP2 26.3.1"}, "notes": ["A carrier's mass is the harmonic mean over directions.", "The distance to the next band is the least at one k-point, among the states within 0.1 eV of the edge.", "Coordinates of k are in the reciprocal axes of the conventional cell.", "The remaining notes are on the crystal's structure and ground state.", "r²SCAN puts Cu's and Ag's filled d levels too high, so such a compound's gap is typically 0.8 to 1.5 eV too narrow, and can close."], "caution": "Some of these results are doubtful; see the notes after them.", "values": {"electron_mass_mₑ": 0.4, "electron_masses_by_direction_mₑ": {"at 6° from a": 0.35, "along b": 0.38, "at 6° from the normal to the ab plane": 0.49}, "electron_density_of_states_mass_mₑ": 0.39, "effective_density_of_conduction_states_at_300_K_per_cm3": 6.1e+18, "conduction_bottom_at": "Γ", "distance_to_the_next_conduction_band_eV": 2.49, "hole_mass_mₑ": 3.8, "hole_masses_by_direction_mₑ": {"at 13° from [10−1]": 1.6, "at 9° from [101]": 9.6, "along b": 18}, "hole_density_of_states_mass_mₑ": 5.6, "effective_density_of_valence_states_at_300_K_per_cm3": 3.3e+20, "valence_top_at": "zone-boundary point k = (0, 0, 0.5)", "distance_to_the_next_valence_band_eV": 0.12}, "structure": {"cell": {"a": 5.932, "b": 10.313, "c": 6.424, "beta": 107.54}, "sites": [["K", "2a", 0, 0, 0], ["K", "4g", 0, 0.3476, 0], ["Ag", "2d", 0, 0.5, 0.5], ["Pb", "4h", 0, 0.1676, 0.5], ["O", "4i", 0.1972, 0, 0.691], ["O", "8j", 0.2453, 0.1871, 0.3]], "relaxed_in": "r²SCAN", "starting_structure": "a guess, made by putting other elements into another crystal's structure, and relaxing or resizing it with learned potentials"}, "ground_state": {"method": "r²SCAN", "program": "dft", "energy_above_hull_meV_per_atom": 5, "magnetic_order": "none"}, "notes_on_the_results": {"notes": ["The gap of these bands, 0.30 eV, is well under HSE06's with spin–orbit coupling, 1.28, so their edges may be other states than the real ones, or have other shapes."], "on_the_method": {"known_error": "We have no test on bands as narrow as its holes', whose masses depend strongly on the functional, and whose real carriers often hop as small polarons."}}, "run_times": {"this_property": ["r²SCAN single point with band energies, 5 runs (12 atoms, 120 k-points): from 10 s (bands at 88 k-points) to 27 s (bands at 242 k-points) on 16 vCPUs, summing to 82 s.", "BoltzTraP2, band interpolation and Boltzmann transport (12 atoms, 3 bands, 592 irreducible k-points): 9 s on 4 vCPUs (AMD EPYC).", "Together these used 22 vCPU-minutes."]}}